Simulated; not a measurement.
{"formula": "La3NiGa3", "space_group": "C2/m", "property": "Bader charges", "method": {"name": "r²SCAN, with Bader's analysis of the density", "program": "our DFT code", "known_error": "In our tests on over 100 crystals, our DFT code's and VASP's mean charges of an element differed by 0.01 e in the median, and by about 0.3 e at most, in perchlorates, where our DFT code's match a calculation with all the electrons."}, "notes": ["Sites are numbered by element in the order of the structure's list, and are given only where an element's atoms differ by 0.05 e or more.", "A Bader charge is not an oxidation state: in a salt it's usually smaller, and in an alloy it also counts how the atoms share the space.", "Our own script averages the atoms' charges, and gives any maximum of the density on a bond between two like atoms of a non-metal or metalloid to those atoms.", "Electrons between the atoms, as in an electride, count as an atom's unless the density has a maximum there."], "caution": "The crystal's structure or ground state is in some doubt; see the notes after the results.", "values": {"mean_charges_e": {"La": 1.27, "Ni": -0.87, "Ga": -0.97}, "charges_of_unlike_sites_e": {"La1": 1.3, "La2": 1.24, "La3": 1.26, "Ga1": -0.51, "Ga2": -1.23, "Ga3": -1.19}, "mean_basin_volumes_Å3": {"La": 25.5, "Ni": 19.3, "Ga": 25.6}}, "structure": {"cell": {"a": 11.412, "b": 4.383, "c": 14.587, "beta": 108.7}, "sites": [["La", "4i", 0.0262, 0, 0.3902], ["La", "4i", 0.1078, 0, 0.9174], ["La", "4i", 0.2393, 0, 0.2362], ["Ni", "4i", 0.2622, 0, 0.6086], ["Ga", "4i", 0.3247, 0, 0.4598], ["Ga", "4i", 0.4005, 0, 0.9255], ["Ga", "4i", 0.4577, 0, 0.7612]], "relaxed_in": "r²SCAN", "starting_structure": "a guess, made by putting other elements into a known structure and scaling its cell"}, "ground_state": {"method": "r²SCAN", "program": "our DFT code", "energy_above_hull_meV_per_atom": 58, "magnetic_order": "none"}, "notes_on_the_results": {"notes": ["The remaining notes are on the crystal's structure and ground state.", "The crystal's relaxation moved far from the starting structure."]}, "run_times": {"this_property": ["Our DFT code, r²SCAN single point with Bader charges (14 atoms, 288 k-points): 33 s on 16 vCPUs (Intel Xeon)."]}}